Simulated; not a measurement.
{"formula": "La3AuGeS7", "space_group": "P6_3", "property": "infrared spectrum", "method": {"name": "r²SCAN, from the harmonic vibrations at Γ and the Born charges", "program": "dft", "known_error": "In our tests of r²SCAN on 200 measured infrared and Raman lines of 41 crystals, half of the frequencies were within 1.6% and nine in ten within 7%, soft ones worst, but no intensity was compared with a measurement."}, "notes": ["By symmetry, the optical modes are 12E2, seen in Raman spectra alone; 11A + 11E1, seen in both Raman and infrared spectra; and 12B, seen in neither.", "Only a few kinds of bond are examined in naming a mode's motion, so it may also stretch others.", "The lines are at their harmonic, transverse frequencies. Stability away from Γ wasn't calculated. Intensities are areas, averaged over directions and for a mole of the formula as it's written. A relative one has the largest as 100, and is null where symmetry forbids the line. Brackets give the direction of the field that is absorbed. Only the main shares of the kinetic energy are given.", "The values leave out spin–orbit coupling.", "The remaining notes are on the crystal's structure and ground state.", "The gap in r²SCAN is typically 20 to 30% too narrow, by our tests.", "With spin–orbit coupling a gap in r²SCAN is usually too narrow, so it needn't be nearer the real one than the gap without."], "structure": {"cell": {"a": 10.455, "c": 5.931}, "sites": [["La", "6c", 0.1245, 0.358, 0], ["Au", "2a", 0, 0, 0.4753], ["Ge", "2b", "1/3", "2/3", 0.5855], ["S", "2b", "1/3", "2/3", 0.2163], ["S", "6c", 0.0913, 0.2642, 0.486], ["S", "6c", 0.1104, 0.5874, 0.7353]], "relaxed_in": "r²SCAN", "starting_structure": "a guess, made by putting other elements into another crystal's structure, and relaxing or resizing it with learned potentials"}, "values": {"infrared_active_lines": 22, "strongest_line_cm-1": 208, "its_intensity_km_per_mol": 1572, "total_intensity_km_per_mol": 4948, "highest_polar_longitudinal_frequency_cm-1": 424, "lines": [{"frequency_cm-1": 47, "symmetry": "A (∥ c)", "relative_intensity": 2, "raman_active": true, "kinetic_energy": "Au 53%, La 35%"}, {"frequency_cm-1": 55, "symmetry": "A (∥ c)", "relative_intensity": 0, "raman_active": true, "kinetic_energy": "La 66%, Au 22%"}, {"frequency_cm-1": 62, "symmetry": "E2", "relative_intensity": null, "raman_active": true, "kinetic_energy": "Au 86%"}, {"frequency_cm-1": 66, "symmetry": "E1 (⊥ c)", "relative_intensity": 0, "raman_active": true, "kinetic_energy": "Au 63%, La 21%"}, {"frequency_cm-1": 76, "symmetry": "E1 (⊥ c)", "relative_intensity": 0, "raman_active": true, "kinetic_energy": "La 87%"}, {"frequency_cm-1": 83, "symmetry": "E2", "relative_intensity": null, "raman_active": true, "kinetic_energy": "La 66%, S 19%"}, {"frequency_cm-1": 84, "symmetry": "B", "relative_intensity": null, "raman_active": false, "kinetic_energy": "La 61%, S 19%, Ge 19%"}, {"frequency_cm-1": 88, "symmetry": "E2", "relative_intensity": null, "raman_active": true, "kinetic_energy": "La 84%"}, {"frequency_cm-1": 93, "symmetry": "B", "relative_intensity": null, "raman_active": false, "kinetic_energy": "La 93%"}, {"frequency_cm-1": 103, "symmetry": "B", "relative_intensity": null, "raman_active": false, "kinetic_energy": "Au 99%"}, {"frequency_cm-1": 103, "symmetry": "E2", "relative_intensity": null, "raman_active": true, "kinetic_energy": "La 74%, Ge 18%"}, {"frequency_cm-1": 105, "symmetry": "E1 (⊥ c)", "relative_intensity": 6, "raman_active": true, "kinetic_energy": "La 51%, Ge 24%, S 23%"}, {"frequency_cm-1": 119, "symmetry": "A (∥ c)", "relative_intensity": 6, "raman_active": true, "kinetic_energy": "S 44%, Ge 30%, La 26%"}, {"frequency_cm-1": 121, "symmetry": "E1 (⊥ c)", "relative_intensity": 17, "raman_active": true, "kinetic_energy": "La 62%, S 18%, Ge 16%"}, {"frequency_cm-1": 122, "symmetry": "E2", "relative_intensity": null, "raman_active": true, "kinetic_energy": "La 52%, Ge 24%, S 23%"}, {"frequency_cm-1": 127, "symmetry": "B", "relative_intensity": null, "raman_active": false, "kinetic_energy": "La 82%"}, {"frequency_cm-1": 144, "symmetry": "B", "relative_intensity": null, "raman_active": false, "kinetic_energy": "La 53%, S 26%, Ge 21%"}, {"frequency_cm-1": 154, "symmetry": "A (∥ c)", "relative_intensity": 3, "raman_active": true, "kinetic_energy": "La 89%"}, {"frequency_cm-1": 162, "symmetry": "E2", "relative_intensity": null, "raman_active": true, "kinetic_energy": "S 95%"}, {"frequency_cm-1": 163, "symmetry": "E1 (⊥ c)", "relative_intensity": 11, "raman_active": true, "kinetic_energy": "S 92%"}, {"frequency_cm-1": 173, "symmetry": "A (∥ c)", "relative_intensity": 38, "raman_active": true, "kinetic_energy": "S 79%, La 17%"}, {"frequency_cm-1": 178, "symmetry": "E1 (⊥ c)", "relative_intensity": 0, "raman_active": true, "kinetic_energy": "S 88%"}, {"frequency_cm-1": 186, "symmetry": "B", "relative_intensity": null, "raman_active": false, "kinetic_energy": "S 90%"}, {"frequency_cm-1": 191, "symmetry": "A (∥ c)", "relative_intensity": 5, "raman_active": true, "kinetic_energy": "S 79%, La 16%"}, {"frequency_cm-1": 194, "symmetry": "E2", "relative_intensity": null, "raman_active": true, "kinetic_energy": "S 96%"}, {"frequency_cm-1": 196, "symmetry": "E1 (⊥ c)", "relative_intensity": 32, "raman_active": true, "kinetic_energy": "S 91%"}, {"frequency_cm-1": 202, "symmetry": "E2", "relative_intensity": null, "raman_active": true, "kinetic_energy": "S 93%"}, {"frequency_cm-1": 205, "symmetry": "A (∥ c)", "relative_intensity": 16, "raman_active": true, "kinetic_energy": "S 89%"}, {"frequency_cm-1": 208, "symmetry": "E1 (⊥ c)", "relative_intensity": 100, "raman_active": true, "kinetic_energy": "S 85%"}, {"frequency_cm-1": 213, "symmetry": "B", "relative_intensity": null, "raman_active": false, "kinetic_energy": "S 97%"}, {"frequency_cm-1": 215, "symmetry": "E2", "relative_intensity": null, "raman_active": true, "kinetic_energy": "S 98%"}, {"frequency_cm-1": 221, "symmetry": "B", "relative_intensity": null, "raman_active": false, "kinetic_energy": "S 96%"}, {"frequency_cm-1": 246, "symmetry": "A (∥ c)", "relative_intensity": 14, "raman_active": true, "kinetic_energy": "S 85%"}, {"frequency_cm-1": 252, "symmetry": "E2", "relative_intensity": null, "raman_active": true, "kinetic_energy": "S 91%"}, {"frequency_cm-1": 259, "symmetry": "B", "relative_intensity": null, "raman_active": false, "kinetic_energy": "S 86%"}, {"frequency_cm-1": 270, "symmetry": "E1 (⊥ c)", "relative_intensity": 8, "raman_active": true, "kinetic_energy": "S 95%"}, {"frequency_cm-1": 286, "symmetry": "B", "relative_intensity": null, "raman_active": false, "kinetic_energy": "S 100%"}, {"frequency_cm-1": 292, "symmetry": "E1 (⊥ c)", "relative_intensity": 2, "raman_active": true, "kinetic_energy": "S 93%"}, {"frequency_cm-1": 292, "symmetry": "A (∥ c)", "relative_intensity": 2, "raman_active": true, "kinetic_energy": "S 99%"}, {"frequency_cm-1": 293, "symmetry": "E2", "relative_intensity": null, "raman_active": true, "kinetic_energy": "S 94%"}, {"frequency_cm-1": 359, "symmetry": "B", "relative_intensity": null, "raman_active": false, "kinetic_energy": "S 99%", "motion": "stretches Ge–S"}, {"frequency_cm-1": 359, "symmetry": "A (∥ c)", "relative_intensity": 0, "raman_active": true, "kinetic_energy": "S 99%", "motion": "stretches Ge–S"}, {"frequency_cm-1": 367, "symmetry": "E1 (⊥ c)", "relative_intensity": 35, "raman_active": true, "kinetic_energy": "S 69%, Ge 30%", "motion": "stretches Ge–S"}, {"frequency_cm-1": 380, "symmetry": "E2", "relative_intensity": null, "raman_active": true, "kinetic_energy": "S 68%, Ge 31%", "motion": "stretches Ge–S"}, {"frequency_cm-1": 412, "symmetry": "A (∥ c)", "relative_intensity": 18, "raman_active": true, "kinetic_energy": "S 71%, Ge 29%", "motion": "stretches Ge–S"}, {"frequency_cm-1": 414, "symmetry": "B", "relative_intensity": null, "raman_active": false, "kinetic_energy": "S 70%, Ge 30%", "motion": "stretches Ge–S"}]}, "ground_state": {"method": "r²SCAN", "program": "dft", "energy_above_hull_meV_per_atom": 0, "magnetic_order": "none"}, "notes_on_the_results": {"notes": ["The Born charges, as means over directions and each element's atoms, are 4.19 for La, 0.39 for Au, 2.97 for Ge and −2.27 for S. A line's dipole needn't follow from the mean Born charges, since their principal values run from 3.27 to 5.17 for La and from −2.81 to −1.65 for S."]}, "run_times": {"this_property": ["r²SCAN DFPT Γ-point phonons, permittivity and Born charges with their ground state (24 atoms, 45 k-points, further k-points of its own for the field's response): 2.3 min on 16 vCPUs (AMD EPYC)."]}}